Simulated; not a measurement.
{"formula": "K2TaCl6", "space_group": "I4/mmm", "property": "magnetic ground state among collinear orders", "method": {"name": "r²SCAN+rVV10", "program": "dft", "known_error": "On insulators without a U in our tests, it told rightly whether a magnet has a net moment or is an antiferromagnet in 124 of 135, missed measured ordered moments by 0.4 μB on average, and gave an order to 9 of 22 that really have none. Its competing phases and elements may have used any of our builds. Put on one zero, their energies agreed within 0.13 meV per atom in nine of ten, but about one magnetic run in fifty ended in another state."}, "notes": ["The moments are spins alone, and a site's is that within a sphere whose radius is about 0.4 of its atom's shortest bond. That holds only a third to three quarters of a 4d or 5d ion's spin.", "The values with spin–orbit coupling rest on a further run, with no atom moved and the spins started along c. All the others leave it out.", "Without a U, the gap in r²SCAN+rVV10 of a compound with moments on an open d shell can be several times too narrow.", "The magnetic orders were compared without spin–orbit coupling, which is strong on Ta, and can change which is lowest."], "caution": "Some of these results are doubtful; see the notes after them.", "values": {"magnetic_order": "antiferromagnetic", "kind_of_order_is_decided_in_this_method": true, "net_moment_μB_per_formula_unit": 0.0, "site_moments_μB": {"Ta": [0.53, -0.53]}, "with_spin_orbit": {"sizes_of_spin_moments_μB": {"Ta": 0.5}}, "without_it_on_the_same_k_points": {"sizes_of_spin_moments_μB": {"Ta": 0.53}}, "list_of_orders": [{"order": "the ground state's order (spins opposed in half of the Ta–Ta pairs at 6.85 Å and all at 7.15 Å)", "energy_meV_per_magnetic_atom": -7.9}, {"order": "spins opposed in half of the Ta–Ta pairs at 6.85 Å and half at 7.15 Å", "energy_meV_per_magnetic_atom": -3.9}, {"order": "parallel spins", "energy_meV_per_magnetic_atom": 0}, {"order": "spins opposed in all of the Ta–Ta pairs at 6.85 Å and none at 7.15 Å", "energy_meV_per_magnetic_atom": 0.5}]}, "structure": {"cell": {"a": 7.154, "c": 9.231}, "sites": [["K", "4d", 0, 0.5, 0.25], ["Ta", "2a", 0, 0, 0], ["Cl", "4e", 0, 0, 0.2558], ["Cl", "8h", 0.2402, 0.2402, 0]], "relaxed_in": "r²SCAN+rVV10", "starting_structure": "a guess, made by putting other elements into a known structure and scaling its cell"}, "ground_state": {"method": "r²SCAN+rVV10", "program": "dft", "energy_above_hull_meV_per_atom": 7}, "notes_on_the_results": {"notes": ["By their coarse meshes of k-points, the list's energies can be several meV off.", "Another structure of this formula, one built by analogy with a form of K₂NbCl₆, in space group P4/mnc, lies 5 meV per atom below the crystal.", "Spins are opposed in half of the Ta–Ta pairs at 6.85 Å and in all at 7.15 Å. The spins form alternating (110) layers, 5.1 Å apart. With its spins parallel, the net moment is 1.00 μB per formula unit, which counts the spin outside the spheres too.", "This is the lowest state found from five collinear starts. The list's distances and energies, per Ta, are from rougher runs with fewer k-points, on the structure relaxed from parallel spins. With the full k-points, and relaxed only where that promised a gain, this state lies 7.9 meV per Ta below parallel spins. Relaxing this order promised next to no gain, so its structure is the one to which the parallel start relaxed. The list leaves out the state without moments, which lies at +307."]}}